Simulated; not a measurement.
{"formula": "Ta3Sb2S6", "space_group": "P6_3/mcm", "property": "plasma frequency and Fermi velocity", "method": {"name": "r²SCAN", "program": "The DFT code and BoltzTraP2 26.3.1", "known_error": "In our tests on 28 metals, its plasma frequencies missed the measured ones by 13% in the median and were mostly too high, most of all in the magnets Fe and FeSn, at 1.7 and 2.6 times the measured."}, "notes": ["BoltzTraP2 interpolated the bands from 4764 irreducible k-points. The sums over the Fermi surface are at 300 K, without spin–orbit coupling. The plasma frequency is Drude's, unscreened. All electrons are taken to have one mean free path λ, which isn't calculated. Correlations that make electrons heavier are left out."], "structure": {"cell": {"a": 5.723, "c": 17.119}, "sites": [["Ta", "6g", 0.3264, 0, 0.25], ["Sb", "4d", "1/3", "2/3", 0], ["S", "4e", 0, 0, 0.1568], ["S", "8h", "1/3", "2/3", 0.1602]], "relaxed_in": "r²SCAN", "starting_structure": "a guess, made by putting other elements into another crystal's structure, and relaxing or resizing it with learned potentials"}, "values": {"plasma_frequency_eV": 2.58, "rms_fermi_velocity_1e5_m_per_s": 4.23, "resistivity_times_mean_free_path_1e-16_ohm_m2": 33.3, "lowest_plasma_frequency_eV": 2.49, "highest_plasma_frequency_eV": 2.62, "resistivity_times_mean_free_path_along_best_axis_1e-16_ohm_m2": 27.9, "resistivity_times_mean_free_path_along_worst_axis_1e-16_ohm_m2": 54.4}, "ground_state": {"method": "r²SCAN", "program": "dft", "energy_above_hull_meV_per_atom": 22, "magnetic_order": "none"}, "notes_on_the_results": {"notes": ["The plasma frequency is 2.62 eV in the ab plane and 2.49 along c, with a root mean square of 2.58. On their own k-mesh, these sums have 0.31 states per eV and atom at the Fermi level.", "The resistivity times λ is 27.9 × 10⁻¹⁶ Ω m² in the ab plane and 54.4 along c, with a harmonic mean of 33.3."]}, "run_times": {"this_property": ["r²SCAN single point with band energies, 18 runs (22 atoms, 147 k-points): from 10 s (bands at 20 k-points) to 2.3 min (bands at 952 k-points) on 16 vCPUs, summing to 21 min.", "BoltzTraP2, band interpolation and Boltzmann transport, 6 runs (22 atoms): from 3 s (6 bands, 20 irreducible k-points) to 33 s (8 bands, 1,800 irreducible k-points) on 4 vCPUs (Intel Xeon), summing to 63 s.", "BoltzTraP2, band interpolation and Boltzmann transport (22 atoms, 8 bands, 4,764 irreducible k-points): 2.1 min on 32 vCPUs (Intel Xeon).", "Together these used 6.8 vCPU-hours."]}}